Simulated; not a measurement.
{"material": "perovskite PrAlO₃, stress-free", "wanted": "its energy against competing phases", "series": ["perovskite AAlO₃, stress-free: A changes", "perovskite PrMO₃, stress-free: M changes"], "method": "Plane-wave PAW DFT in VASP 6.6.1 (a patched build, r10), at 0 K and without spin, in a neutral periodic cell, Pr₄Al₄O₁₂. It has a cutoff of 600 eV, mostly the GW potentials, a correction for Pulay stress, and 16 k-points, moved a quarter of a step off Γ. The 4f shell of Pr is held in the core. The learned potential PET-MAD searched for distortions from 34 shaken starts, and PBEsol relaxed its lowest 3 minima and went on from the lowest. Each functional relaxed the atoms and the lattice itself, and went on downhill wherever a vibration at Γ was unstable, alone or with a strain, whose stiffness was taken from the learned potential. So only distortions with this cell's period were tried. Each other phase has its own search and relaxations, in a cell and on a k-mesh of its own. The ilmenite-type and 4H hexagonal cells had no test of their vibrations in DFT. HSE06's energies are for the r²SCAN+rVV10 structures, as PBEsol's on a fine k-mesh plus the hybrid's change from it on a coarse one.", "definitions": "A formula unit is that of the undoped host, PrAlO₃, with its share of any added or missing atoms. Energies have no zero-point or thermal part, and no surfaces. A cell's framework is the bonds of the cations on Al's sites, up to 1.3 times each one's mean length. The cell counts as its phase while it keeps most of the ideal framework's bonds, gains few others, and keeps roughly its shape, so it may be tilted, distorted, or rebuilt around a dopant. Coordinations are Hoppe's effective ones.", "known_errors": ["These energies have no check against measurements for such oxides.", "In four cases, finer k-meshes moved these energies by up to 1.5 meV per formula unit (6% of that difference), and HSE06's by up to 4 meV (1% of that one).", "The learned potential slightly favours polar forms. Of the first 135 cells that were searched again from another seed, two ended lower, by 1 and 4 meV per formula unit. "], "the ilmenite-type phase's energy over the perovskite one's, in meV per formula unit": {"r²SCAN+rVV10": 1621.5, "PBEsol": 1437.8, "LDA": 1573.2, "methods_agree_on_the_sign": "yes"}, "the 4H hexagonal phase's energy over the perovskite one's, in meV per formula unit": {"r²SCAN+rVV10": 452.9, "PBEsol": 452.9, "LDA": 489.0, "HSE06": 445.9, "methods_agree_on_the_sign": "yes"}, "each_phase_in_r²SCAN+rVV10": {"perovskite": {"space_group": "R-3c", "a_b_c_A": [3.762, 3.762, 3.761], "volume_per_formula_unit_A3": 53.23, "mean_bond_A_and_coordination": {"Pr": [2.608, 10.7], "Al": [1.893, 6.0]}, "framework's_bonds": {"ideal": 24, "lost": 0, "new": 0}, "largest_shift_from_an_ideal_site_A": 0.22, "HSE06_gap_eV": 5.31}, "ilmenite-type": {"space_group": "R-3", "a_b_c_A": [5.286, 5.286, 15.048], "volume_per_formula_unit_A3": 60.7, "mean_bond_A_and_coordination": {"Pr": [2.372, 5.3], "Al": [1.946, 6.0]}, "framework's_bonds": {"ideal": 12, "lost": 0, "new": 0}, "largest_shift_from_an_ideal_site_A": 0.19, "HSE06_gap_eV": 5.54}, "4H hexagonal": {"space_group": "P31c", "a_b_c_A": [5.352, 5.352, 8.816], "volume_per_formula_unit_A3": 54.67, "mean_bond_A_and_coordination": {"Pr": [2.622, 10.1], "Al": [1.883, 5.9]}, "framework's_bonds": {"ideal": 24, "lost": 0, "new": 0}, "largest_shift_from_an_ideal_site_A": 0.25, "HSE06_gap_eV": 5.41}}, "run_times": ["a search with the learned potential PET-MAD, 3 runs (10 to 20 atoms): 23 to 122 s each on 16 vCPUs (AMD EPYC, Intel Xeon).", "PBEsol relaxation in VASP, 8 runs (10 to 20 atoms): 42 to 401 s each on 16 vCPUs (AMD EPYC, Intel Xeon).", "PBEsol forces on displaced atoms in VASP, 2 runs (20 atoms): 290 to 394 s each on 16 vCPUs (AMD EPYC, Intel Xeon).", "r²SCAN+rVV10 relaxation in VASP, 3 runs (10 to 20 atoms): 202 to 467 s each on 16 vCPUs (AMD EPYC, Intel Xeon).", "PBEsol permittivity and Born charges by perturbation theory in VASP, 2 runs (20 atoms): 337 to 474 s each on 16 vCPUs (AMD EPYC).", "r²SCAN+rVV10 forces on displaced atoms in VASP, 2 runs (20 atoms): 465 to 686 s each on 16 vCPUs (AMD EPYC).", "r²SCAN+rVV10 relaxation under constant forces in VASP, 3 runs (20 atoms): 321 to 1,281 s each on 16 vCPUs (AMD EPYC).", "r²SCAN+rVV10 levels on a fine mesh in VASP (20 atoms): 231 s on 16 vCPUs (AMD EPYC).", "PBEsol relaxation under constant forces in VASP (20 atoms): 99 s on 16 vCPUs (AMD EPYC).", "PBEsol levels on a fine mesh in VASP, 4 runs (10 to 20 atoms): 57 to 133 s each on 16 vCPUs (AMD EPYC, Intel Xeon).", "LDA relaxation in VASP, 3 runs (10 to 20 atoms): 42 to 140 s each on 16 vCPUs (AMD EPYC).", "LDA forces on displaced atoms in VASP (20 atoms): 233 s on 16 vCPUs (AMD EPYC).", "LDA permittivity and Born charges by perturbation theory in VASP (20 atoms): 209 s on 16 vCPUs (Intel Xeon).", "LDA relaxation under constant forces in VASP (20 atoms): 93 s on 16 vCPUs (AMD EPYC).", "LDA levels on a fine mesh in VASP (20 atoms): 93 s on 16 vCPUs (AMD EPYC).", "HSE06 single point in VASP, 3 runs (10 to 20 atoms): 140 to 354 s each on 32 vCPUs (AMD EPYC, Intel Xeon).", "dielectric-dependent hybrid single point in VASP (20 atoms): 161 s on 32 vCPUs (Intel Xeon)."]}